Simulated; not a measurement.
{"material": "R32 Ni₃Se₂(10-11) on F-43m AlAs(110)", "family": "metals on semiconductors and insulators", "design": {"substrate": "AlAs", "film": "Ni3Se2", "fit": 1}, "method": "One abrupt interface between two stoichiometric slabs in vacuum, at 0 K, with the film strained to the substrate. Indices are on the axes of each space group's standard setting. Each crystal was relaxed beforehand in r²SCAN+rVV10 in VASP. The learned potential PET-MAD ranked its faces and endings, and with D3 chose the arrangement, and but for magnetic metals and some other magnets set the film's thinning and inner displacements and each slab's far face, which DFT holds as they are. r²SCAN+rVV10 in our DFT code (PAW, 480 eV, dipole correction) relaxed up to 6 Å on each side of the interface, and the same atoms of each slab alone, for up to three pairs of endings. The values are those of the pair with the highest work of separation less the cost of its two cuts, which is the potential's less what the bare slabs gain in DFT. Band edges are those of the unstrained bulk crystals in HSE06, plus any spin–orbit shift from r²SCAN in VASP, lined up by the atoms' potentials in each slab's middle, and followed to the interface along any field there.", "check_against_measurements": {"summary": "The barriers were compared with published measurements on 249 pairs, whatever face was measured and with a pair's two barriers related by its measured gap, and were 0.45 eV off for electrons and 0.53 for holes (root mean square), with the largest misses on wide gaps. Their differences between two substrates under one metal beat predicting none, though for electrons only narrowly without the gaps of over 5 eV, but those between two metals on one substrate didn't: they were 0.44 eV off against 0.38, though 70% of those measured at 0.2 eV or more had the right sign. The works were compared with those of 62 pairs, mostly from liquid drops on ceramics or glass and then raised by 28% (the median by which the solid metals' calculated surface energies exceed their liquids' measured surface tensions), and were 0.76 J/m² too high on average, most of all on nitrides, SiC and diamond, and their differences were worse than predicting none (1.04 against 0.54 J/m²). The dipole is unchecked. Where two metals' barriers were calculated to differ by 0.65 eV or more, the measured difference was typically a third of that, so a ranking of metals is the calculation's, and may not hold in real contacts. The 25 electron barriers that were calculated at 0.6 eV or less, with 1.5 eV or more for holes, were 0.5 eV too low on average. About a fifth of the library was added after this comparison: most of its magnets, ordered alloys and semimetals, every crystal of over 24 atoms, and those with Pr, Nd or a noble gas. Eleven electron barriers with those metals, seven of them Cr's, were then 0.77 eV off, or 0.43 without Cr on BN, which was 2.2 eV too low. Three more were stopped unfinished.", "properties": {"electron barrier": {"bar": "missed, with an error in a change of substrate of 0.63 eV, against a bar of 0.40 and 1.31 for predicting no change", "least_change_taken_as_resolved": "0.65 eV"}, "hole barrier": {"bar": "missed, with an error in a change of substrate of 0.80 eV, against a bar of 0.40 and 1.71 for predicting no change", "least_change_taken_as_resolved": "0.8 eV"}}, "failed": {"a barrier's change between two metals on one substrate": "an error of 0.44 eV, against a bar of 0.40 and 0.38 for predicting no change", "work of separation": "an error in a change of 1.04 J/m², against a bar of 0.45 and 0.54 for predicting no change"}}, "known_limit": "Against measurements of liquid metals on crystals with a gap, this method's works of separation did worse than predicting no change. They are those of ideal, clean faces, and can be many times the measured ones, above all on diamond, SiC and nitrides. Our DFT code often warns that a k-mesh, which is shifted off Γ, lacks the crystal's symmetry. For 107 bulk crystals with that warning, the HSE06 gaps were within 0.1 eV of VASP's. Its effect on the slabs is untested.", "warnings": ["Nothing tests how far the two crystals would react in time, or whether this interface could be grown. Other faces, endings or oxygen contents can give very different values."], "substrate": {"formula": "AlAs", "space_group": "F-43m", "lattice_lengths_A": [5.667, 5.667, 5.667], "face": "(110)", "cells_in_the_ending": 1, "outer_planes_before_relaxing": "AlAs, AlAs at 2.0 Å", "on_the_relaxed_bare_face": "each element's outermost atom lies at a depth of 0.0 Å for As and 0.7 Å for Al", "hse06_gap_eV": 1.98, "r2scan_rvv10_gap_without_spin_orbit_coupling_eV": 1.76, "spin_orbit_coupling_included": true, "bare_ionisation_energy_eV": 5.74, "bare_electron_affinity_eV": 3.76}, "film": {"formula": "Ni3Se2", "space_group": "R32", "lattice_lengths_A": [5.96, 5.96, 7.173], "face": "(10-11)", "cells_in_the_ending": 1, "outer_planes_before_relaxing": "NiSe, Ni at 1.1 Å, NiSe at 2.1 Å", "on_the_relaxed_bare_face": "each element's outermost atom lies at a depth of 0.0 Å for Se and 0.3 Å for Ni", "note": "The lattice lengths are the unstrained crystal's, and the bare levels the strained film's.", "bare_work_function_eV": 4.64}, "fit": "4 cells of Ni₃Se₂(10-11) on 3 of AlAs(110), with [10-1-2] along [001], in 68.1 Å² and 114 atoms; the film is strained by +0.9% and −3.8% in the plane and +1.6% along its normal", "values": {"electron_barrier_eV": 0.64, "hole_barrier_eV": 1.34, "work_of_separation_J_per_m2": 0.72, "shortest_distance_across_A": 2.34, "interface_dipole_eV": 0.23}, "standard_errors": {}, "definitions": {"electron_barrier_eV": "The substrate's conduction edge less the Fermi level.", "hole_barrier_eV": "The Fermi level less the substrate's valence edge.", "work_of_separation_J_per_m2": "The energy to part the interface into two relaxed slabs, with the film still strained.", "shortest_distance_across_A": "The shortest distance between an atom of the substrate and one of the film.", "interface_dipole_eV": "How far joining raises the film's levels against the substrate's, from where a common vacuum level puts them."}, "search": ["the learned potential PET-MAD, with D3's dispersion, relaxed 32 placings, and has a work of separation of 0.87 J/m² for this one", "AlAs ends, before relaxing and in one cell of its face, in AlAs, AlAs at 2.0 Å", "Ni₃Se₂ ends, before relaxing and in one cell of its face, in NiSe, Ni at 1.1 Å, NiSe at 2.1 Å", "Ni₃Se₂ is chiral, and the search may have laid it in either hand"], "other_endings": [], "bonding": "shortest distance across 2.34 Å (Ni–Al, the film's atom first); contacts within 1.17 times their covalent radii and 0.7 Å of both atoms' shortest: Ni–Al 2.9 per nm² at 2.34–2.68 Å, Ni–As 5.9 per nm² at 2.39–2.45 Å, Se–Al 2.9 per nm² at 2.46–2.51 Å, Se–As 1.5 per nm² at 2.68 Å", "structure": {"cell_A": [[0.0, 5.667, 0.0], [-12.022, 0.0, 0.0], [0.0, 0.0, 43.2]], "symbols": "Al As Al As Al As Al As Al As Al As Al As Al As Al As Al As Al As Al As Al As Al As Al As Al As Al As Al As Al As Al As Al As Al As Al As Al As Al As Al As Al As Se Ni Ni Ni Se Se Ni Ni Ni Se Se Ni Ni Ni Se Se Ni Ni Ni Se Se Ni Ni Ni Se Se Ni Ni Ni Se Se Ni Ni Ni Se Se Ni Ni Ni Se Se Ni Ni Ni Se Se Ni Ni Ni Se Se Ni Ni Ni Se Se Ni Ni Ni Se", "substrate_atoms": 54, "positions_from_the_learned_potential_A": [[-8.02, 5.24, 7.71], [-6.01, 4.08, 7.03], [-6.01, 2.85, 9.15], [-8.02, 1.43, 9.26], [-8.01, 5.65, 11.26], [-6.01, 4.22, 11.22], [-6.01, 2.83, 13.25], [-8.01, 1.42, 13.25], [-8.01, 0.0, 15.25], [-6.01, 4.25, 15.25], [-6.01, 2.83, 17.25], [-8.01, 1.42, 17.25], [-8.03, 5.66, 19.24], [-6.03, 4.25, 19.24], [-6.05, 2.75, 21.16], [-8.03, 1.31, 21.32], [-8.01, 5.33, 23.18], [-5.94, 4.01, 23.18], [-4.01, 5.24, 7.71], [-2.01, 4.08, 7.03], [-2.0, 2.85, 9.15], [-4.01, 1.43, 9.26], [-4.01, 5.65, 11.26], [-2.0, 4.22, 11.22], [-2.0, 2.83, 13.25], [-4.01, 1.42, 13.25], [-4.01, 0.0, 15.25], [-2.0, 4.25, 15.25], [-2.0, 2.83, 17.25], [-4.01, 1.42, 17.25], [-4.01, 5.65, 19.22], [-2.0, 4.27, 19.26], [-2.04, 2.87, 21.26], [-4.01, 1.45, 21.19], [-4.21, 5.65, 23.09], [-2.05, 4.56, 23.08], [-0.0, 5.24, 7.71], [-10.02, 4.08, 7.03], [-10.02, 2.85, 9.15], [-0.0, 1.43, 9.26], [-12.02, 5.65, 11.26], [-10.02, 4.22, 11.22], [-10.02, 2.83, 13.25], [0.0, 1.42, 13.25], [0.0, 0.0, 15.25], [-10.02, 4.25, 15.25], [-10.02, 2.83, 17.25], [-12.02, 1.42, 17.25], [-12.02, 0.02, 19.25], [-10.01, 4.25, 19.28], [-9.94, 2.81, 21.27], [-12.02, 1.54, 21.21], [-11.95, 0.06, 23.09], [-10.26, 4.03, 23.37], [-1.91, 0.8, 36.17], [-2.76, 4.36, 35.86], [-3.44, 2.18, 35.0], [-11.59, 2.97, 33.89], [-1.87, 3.54, 33.86], [-1.85, 0.89, 31.81], [-2.6, 4.35, 31.78], [-3.4, 2.22, 30.72], [-11.62, 2.93, 29.68], [-1.86, 3.56, 29.62], [-1.9, 0.85, 27.56], [-2.58, 4.29, 27.51], [-3.35, 2.18, 26.36], [-2.71, 5.5, 25.26], [-1.65, 3.44, 25.43], [-7.93, 0.8, 36.17], [-8.78, 4.36, 35.86], [-9.45, 2.18, 35.0], [-5.58, 2.97, 33.89], [-7.88, 3.54, 33.86], [-7.86, 0.89, 31.81], [-8.61, 4.35, 31.78], [-9.41, 2.22, 30.72], [-5.58, 2.95, 29.65], [-7.84, 3.55, 29.65], [-7.85, 0.82, 27.65], [-8.61, 4.3, 27.56], [-9.38, 2.06, 26.52], [-9.19, 5.15, 25.18], [-7.82, 3.39, 25.59], [-4.92, 3.63, 36.17], [-5.77, 1.53, 35.86], [-6.44, 5.01, 35.0], [-2.57, 0.14, 33.89], [-4.88, 0.71, 33.86], [-4.86, 3.72, 31.81], [-5.6, 1.51, 31.78], [-6.4, 5.05, 30.72], [-2.61, 0.09, 29.67], [-4.86, 0.74, 29.61], [-4.84, 3.73, 27.53], [-5.6, 1.55, 27.52], [-6.46, 5.11, 26.41], [-5.59, 3.05, 25.35], [-4.89, 0.84, 25.28], [-10.93, 3.63, 36.17], [-11.78, 1.53, 35.86], [-0.43, 5.01, 35.0], [-8.59, 0.14, 33.89], [-10.89, 0.71, 33.86], [-10.87, 3.72, 31.81], [-11.61, 1.51, 31.78], [-0.39, 5.05, 30.72], [-8.62, 0.08, 29.69], [-10.88, 0.74, 29.61], [-10.86, 3.75, 27.62], [-11.65, 1.56, 27.52], [-0.42, 5.11, 26.47], [-11.32, 3.17, 25.39], [-11.06, 0.9, 25.26]], "relaxed_positions_A": [[-8.02, 5.24, 7.71], [-6.01, 4.08, 7.03], [-6.01, 2.85, 9.15], [-8.02, 1.43, 9.26], [-8.01, 5.65, 11.26], [-6.01, 4.22, 11.22], [-6.01, 2.83, 13.25], [-8.01, 1.42, 13.25], [-8.01, 0.0, 15.25], [-6.01, 4.25, 15.25], [-6.01, 2.83, 17.25], [-8.01, 1.42, 17.25], [-8.03, 5.67, 19.26], [-6.03, 4.26, 19.23], [-6.05, 2.77, 21.16], [-8.02, 1.31, 21.34], [-7.99, 5.35, 23.24], [-5.93, 4.02, 23.19], [-4.01, 5.24, 7.71], [-2.01, 4.08, 7.03], [-2.0, 2.85, 9.15], [-4.01, 1.43, 9.26], [-4.01, 5.65, 11.26], [-2.0, 4.22, 11.22], [-2.0, 2.83, 13.25], [-4.01, 1.42, 13.25], [-4.01, 0.0, 15.25], [-2.0, 4.25, 15.25], [-2.0, 2.83, 17.25], [-4.01, 1.42, 17.25], [-4.0, 5.66, 19.24], [-2.0, 4.27, 19.25], [-2.04, 2.9, 21.29], [-4.01, 1.48, 21.18], [-4.21, 5.67, 23.08], [-2.04, 4.62, 23.08], [-0.0, 5.24, 7.71], [-10.02, 4.08, 7.03], [-10.02, 2.85, 9.15], [-0.0, 1.43, 9.26], [-12.02, 5.65, 11.26], [-10.02, 4.22, 11.22], [-10.02, 2.83, 13.25], [0.0, 1.42, 13.25], [0.0, 0.0, 15.25], [-10.02, 4.25, 15.25], [-10.02, 2.83, 17.25], [-12.02, 1.42, 17.25], [-12.02, 0.02, 19.27], [-10.01, 4.25, 19.27], [-9.93, 2.83, 21.27], [-12.02, 1.56, 21.21], [-11.92, 0.07, 23.09], [-10.25, 4.04, 23.37], [-1.92, 0.75, 36.21], [-2.77, 4.31, 35.89], [-3.44, 2.13, 35.03], [-11.6, 2.92, 33.92], [-1.88, 3.49, 33.9], [-1.86, 0.83, 31.85], [-2.6, 4.29, 31.82], [-3.4, 2.17, 30.76], [-11.63, 2.89, 29.72], [-1.86, 3.52, 29.65], [-1.9, 0.81, 27.6], [-2.59, 4.27, 27.54], [-3.35, 2.14, 26.41], [-2.72, 5.45, 25.29], [-1.65, 3.43, 25.44], [-7.93, 0.75, 36.21], [-8.78, 4.31, 35.89], [-9.45, 2.13, 35.03], [-5.59, 2.92, 33.92], [-7.89, 3.49, 33.9], [-7.87, 0.83, 31.85], [-8.61, 4.29, 31.82], [-9.42, 2.17, 30.76], [-5.59, 2.9, 29.68], [-7.86, 3.51, 29.68], [-7.83, 0.79, 27.7], [-8.63, 4.28, 27.59], [-9.38, 1.99, 26.55], [-9.22, 5.15, 25.22], [-7.81, 3.37, 25.63], [-4.93, 3.58, 36.21], [-5.78, 1.48, 35.89], [-6.45, 4.96, 35.03], [-2.58, 0.09, 33.92], [-4.88, 0.66, 33.9], [-4.86, 3.67, 31.85], [-5.61, 1.46, 31.82], [-6.41, 5.0, 30.76], [-2.6, 0.05, 29.7], [-4.86, 0.7, 29.65], [-4.84, 3.71, 27.56], [-5.6, 1.53, 27.55], [-6.45, 5.11, 26.44], [-5.56, 3.08, 25.39], [-4.91, 0.86, 25.28], [-10.94, 3.58, 36.21], [-11.79, 1.48, 35.89], [-0.44, 4.96, 35.03], [-8.59, 0.09, 33.92], [-10.89, 0.66, 33.9], [-10.87, 3.67, 31.85], [-11.62, 1.46, 31.82], [-0.4, 5.0, 30.76], [-8.61, 0.04, 29.73], [-10.89, 0.7, 29.65], [-10.87, 3.73, 27.66], [-11.66, 1.55, 27.56], [-0.41, 5.11, 26.5], [-11.27, 3.22, 25.42], [-11.07, 0.92, 25.3]], "largest_force_eV_per_A": 0.02}, "run_times": ["structure search with the learned potential PET-MAD and D3 (114 atoms): 151 s on 16 vCPUs (AMD EPYC).", "r²SCAN+rVV10 potentials and edges of a bulk crystal in our DFT code (2 atoms): 4 s on 16 vCPUs (AMD EPYC).", "HSE06 band edges of a bulk crystal in our DFT code (2 atoms): 6 s on 16 vCPUs (AMD EPYC).", "r²SCAN+rVV10 relaxation of a slab in our DFT code, 3 runs (54 to 114 atoms): 52 to 721 s each on 16 vCPUs (Intel Xeon).", "r²SCAN+rVV10 single point of a slab in our DFT code, 3 runs (54 to 114 atoms): 96 to 504 s each on 16 vCPUs (AMD EPYC, Intel Xeon)."]}